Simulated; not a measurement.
{"film": "amorphous In–Sn–Zn oxide (In:Sn:Zn = 3:1:2)", "defect": "one H in an oxygen vacancy", "series": "Single H atoms in oxygen vacancies in amorphous In–Sn–Zn oxide (In:Sn:Zn = 3:1:2), from site to site", "method": "Plane-wave PAW DFT in our DFT code, at the one k-point (¼, ¼, ¼) and at the film's own fixed lattice. r²SCAN found the structures, with the middle of a smooth cutoff at 330 eV in the searches and then at 540 eV. HSE06, DD-PBE0 and HISS are single points at those structures, at 510 eV. DD-PBE0 has 1/ε∞ = 0.251 of exact exchange, by the film's calculated ε∞, and HISS is a double range-separated hybrid. An even number of electrons was relaxed without spin, and then tested for a lower magnetic state in r²SCAN, but in the hybrids only at saddles with a narrow gap. \"HSE06, relaxed\" is no single point, but has each structure converged again in HSE06. At each charge DFT relaxed starting structures about the site, and for a full shell that stayed there a learned potential proposed more. The lowest form at the site was taken, which needn't be the lowest in the cell. Where hops were searched, it then settled, step by step, into any lower minimum that it reaches with its electrons kept, either over less than 0.2 eV or, if that minimum is no hop away, by a way no higher than its lowest hop. Values are for the settled form unless they say otherwise. Only forms with the H on metal were searched, and a hydroxyl beside trapped electrons may lie lower, as one did by 1.1 eV in r²SCAN in a cell of amorphous SnO₂. Further electrons count as the defect's if a metal within 4.2 Å of the H has a good share of them, so their trap may be a new bond beside it. Some starts at −1 moved metals, an O or the H by 1 to 3 Å to make room for one, and how fast such a form arises is unknown. The learned potential followed up only the first round of those starts, and only where that gave a new or lower form. A hop moves an O or H by over 1.5 Å to another site, or changes what an H is bonded to. It keeps any trapped electrons at every minimum and saddle on its way, and in r²SCAN has a barrier back of at least 0.15 eV. Its barrier is r²SCAN's highest saddle over the start, with no zero-point energy or correction for images. Where it has several, those within 0.1 eV of that one were tested too, and some lower ones, as where its prefactor is large. Its rate adds the waiting time over any of them that lengthens the wait by a quarter or more in some method. An untested one may still be the slowest. A rate is along that one way, and counts no time in any minimum but the start. A hop's end may fall further. A single hop may be undone, so these aren't the activation energies of diffusion. Climbing-image nudged elastic bands (NEBs) ran towards the likeliest neighbouring minima. A saddle was sought at each hump, and any that converged was relaxed down both sides, until saddles, or NEBs with no hump, joined the two ends, or a few rounds had run. The lowest hops found are given, with each sort of end in turn. Rates are from harmonic transition-state theory with quantum modes and no thermal expansion, times Skodje and Truhlar's tunnelling factor for a parabolic barrier. A prefactor is one saddle's rate divided by exp(−barrier/kT), so it includes the zero-point energy, which the barrier leaves out. Every method's rate has r²SCAN's prefactor, in which any other mode within 15 cm⁻¹ of zero counts as 15. The modes are the whole cell's, at the lower cutoff. Structures and charges are r²SCAN's. A metal counts as bonded to O and to H within 2.65 and 2.45 Å for In, 2.6 and 2.35 Å for Sn and 2.5 and 2.25 Å for Zn. A bond to O is broken or made if it passes that by 0.15 Å on both sides. Coordinates are in Å from the O, the vacant site, the H or the middle of two H.", "film's_making": "The film is modelled by 6 cubic and periodic cells of 145 atoms, with no surface and no hydrogen of their own. They're fully oxidised (In at +3, Sn at +4, Zn at +2), so no cation dopes them, and they have no carriers. A learned potential cooled each from a melt, at 30 K/ps from 1,900 to 700 K, at no pressure. Its cations began mixed at random, and cells so small can't show whether they would separate. r²SCAN relaxed the cells to zero pressure, though a cube keeps a shear stress, mostly of 1 to 2 GPa, and aged them: it put a vacancy (neutral, and +2) or a proton at each O, or a hydride beside each metal atom, relaxed, undid that and relaxed again, and kept forms that were over 0.04 eV lower with no O–O or metal–metal bond. A wider search can still find lower ones. A sputtered or ALD film isn't made so, and its structure may differ.", "known_errors": "A random sample of defects was repeated, across some tens of amorphous oxides of In or Sn with various other cations. At the same structures, 55 r²SCAN barriers differed in VASP by 0.04 eV (root mean square; 5% of their mean). Against the RPA at the same structures, 227 barriers differed by 14% of their mean in r²SCAN, 8% in HSE06, 7% in DD-PBE0 and 18% in HISS (root mean squares). On average r²SCAN's were 7% lower, and HISS's 7% higher. The following tests are of the same methods in amorphous In–Ga–Zn oxides, and not in this film. At 34 sites r²SCAN's search was repeated with twice the effort and another seed. Of their 50 lowest barriers, 37 stayed within 0.05 eV. The rest moved by a median of 24%, and three several-fold, mostly as the defect began in another form. At the full cutoff and with opposite finite differences, 12 hops' r²SCAN prefactors moved by 0.08 of a decade (root mean square; 20%), but the harmonic approximation itself wasn't tested. Converged again in cells eight times as large, in r²SCAN at the lower cutoff, 61 barriers moved by 0.10 eV (root mean square; 12% of their mean), and most where the defect rearranges the film widely. Nine more had saddles whose filled level lay over r²SCAN's conduction edge or within 0.3 eV of it, and at least four of those ionised. Even with their electrons kept at the defect, the nine fell by 25% on average (17% in HSE06 at those structures), and two by over 75%.", "lab_check": "Nothing that this method gives for defects in this film has been checked against measurements. Against six measured amorphous oxides with Sn or Mg, HSE06's gaps were on average 31% too narrow, and HISS's and DD-PBE0's 12 and 15% off (root mean squares). What follows is of the same method in oxides of In, Ga and Zn alone. We found no measured barrier or rate that is known to be this defect's, so these values are unchecked. Models of films' anneals and transistors' drift that were built on like calculations have missed their tests against measurements.", "cell": {"atoms": "In30 Sn10 Zn20 O85", "side_Å": 12.26, "film's_density_g/cm³": 6.55}, "site": "cell 1, site 113 (InZn3), an O that was chosen at random, apart from its cell's others", "charges": [{"charge": "+1", "start": {"vacant_O_site_in_the_perfect_film": {"its_metals_(and_how_many_O_each_has)": "Zn at 1.89 Å (4 O), Zn at 1.92 Å (4 O), Zn at 1.95 Å (5 O), In at 2.26 Å (6 O)", "Bader_charge_e": -1.28, "electron's_potential_energy_over_the_mean_at_O_eV": 0.16}, "hydrogen_is": "H on metal", "hydrogen": [{"nearest_O_Å": 2.839, "its_metals": "Zn at 1.79 Å (3 O), Zn at 1.79 Å (3 O), Zn at 1.88 Å (4 O)", "Bader_charge_e": -0.48}]}, "search": "48 relaxations at neighbouring places, 26 NEBs and 30 saddles", "hops": [{"hop": "from H on metal to a hydroxyl", "saddles_on_the_way": 1, "H_moves_Å": [2.31], "film's_change": {"furthest_move": "O by 0.83 Å", "move_over_0.5_Å": "1 O and 1 Zn", "bonds_made": "3 Zn–O"}, "saddle": {"its_unstable_mode_moves_most": "H", "hydrogen": [{"nearest_O_Å": 1.482, "its_metals": "Zn at 1.77 Å (3 O), Zn at 1.97 Å (3 O)", "Bader_charge_e": -0.05}], "atoms_within_3.5_Å_of_the_moving_H_xyz": "H 0.00 0.00 0.00; O 0.68 1.30 0.19; Zn 1.01 -1.45 -0.03; Zn -1.80 -0.80 0.00; In -0.67 2.03 -1.27; O -2.36 1.15 -0.25; O 0.71 -1.45 2.10; O 2.76 -0.62 0.08; Zn -0.57 -1.21 -2.50; O -0.07 0.81 -2.84; Sn 2.73 1.41 0.00; O 1.45 -1.42 -2.56; O -1.09 1.56 2.67; O -2.57 -0.63 1.94; Zn 0.70 2.29 2.32; Sn -0.97 -0.50 3.25", "imaginary_wavenumber_cm⁻¹": 1259}, "end": {"hydrogen_is": "a hydroxyl", "hydrogen": [{"nearest_O_Å": 0.969, "next_O_Å": 2.49, "between_those_O_Å": 3.37, "nearest_O's_metals": "Sn at 2.12 Å (6 O), In at 2.17 Å (5 O), Zn at 2.41 Å (5 O)", "Bader_charge_e": 0.55}], "trapped_electrons": {"of_the_highest_filled_level": "Zn with 3 O has 16% (and gains 0.44 e), Zn with 4 O has 13% (and gains 0.39 e), Zn with 3 O has 11% (and gains 0.32 e)", "closest_of_those_metals": "Zn–Zn at 2.56 Å, against 3.11 in the perfect film"}}, "end_over_the_start_eV": {"r²SCAN": 0.15, "HSE06": 0.02, "DD-PBE0": 0.02, "HISS": 0.04}, "barrier_eV": {"r²SCAN": 1.31, "HSE06": 1.35, "DD-PBE0": 1.36, "HISS": 1.53}, "barrier's_range_across_methods": {"eV": 0.23, "percent_of_their_mean": 16}, "zero-point_change_eV": -0.04, "rates": {"100 °C": {"prefactor_THz": 44.0, "log10_of_the_rate_per_second": {"r²SCAN": -4.0, "HSE06": -4.6, "DD-PBE0": -4.8, "HISS": -7.1}, "range_in_decades": 3.1, "H's_rate_over_D's": 3.4}, "250 °C": {"prefactor_THz": 18.0, "log10_of_the_rate_per_second": {"r²SCAN": 0.7, "HSE06": 0.2, "DD-PBE0": 0.1, "HISS": -1.5}, "range_in_decades": 2.2, "H's_rate_over_D's": 2.0}, "400 °C": {"prefactor_THz": 13.0, "log10_of_the_rate_per_second": {"r²SCAN": 3.3, "HSE06": 3.0, "DD-PBE0": 2.9, "HISS": 1.6}, "range_in_decades": 1.7, "H's_rate_over_D's": 1.7}}}, {"hop": "from H on metal to a hydroxyl", "saddles_on_the_way": 2, "H_moves_Å": [2.56], "film's_change": {"furthest_move": "Zn by 0.92 Å", "move_over_0.5_Å": "2 Zn and 2 O", "bonds_broken": "1 Zn–O", "bonds_made": "1 In–O and 2 Zn–O"}, "saddle": {"its_unstable_mode_moves_most": "H", "hydrogen": [{"nearest_O_Å": 1.416, "next_O_Å": 2.33, "between_those_O_Å": 2.58, "nearest_O's_metals": "Sn at 2.14 Å (6 O), Sn at 2.19 Å (6 O), In at 2.22 Å (5 O)", "its_metals": "Zn at 1.84 Å (3 O), Zn at 2.15 Å (3 O), In at 2.33 Å (5 O)", "Bader_charge_e": 0.0}], "atoms_within_3.5_Å_of_the_moving_H_xyz": "H 0.00 0.00 0.00; O 0.04 -1.16 0.81; Zn -1.04 1.32 -0.74; Zn 1.92 0.74 -0.63; In 0.48 -1.92 -1.22; O 1.69 0.73 1.43; O -1.66 1.54 1.28; O 2.38 -1.11 -1.27; Sn -1.83 -2.20 0.96; Sn -0.02 1.67 2.57; Sn 1.53 -1.22 2.42; O -1.50 -2.57 -1.05; O -2.36 0.69 -2.15; Zn 0.42 0.90 -3.24; O 0.42 -1.14 -3.22", "imaginary_wavenumber_cm⁻¹": 1344}, "end": {"hydrogen_is": "a hydroxyl", "hydrogen": [{"nearest_O_Å": 0.977, "next_O_Å": 2.09, "between_those_O_Å": 2.99, "nearest_O's_metals": "Sn at 2.17 Å (6 O), In at 2.27 Å (5 O), Sn at 2.28 Å (6 O)", "Bader_charge_e": 0.59}], "trapped_electrons": {"of_the_highest_filled_level": "Zn with 3 O has 16% (and gains 0.50 e), Zn with 4 O has 13% (and gains 0.38 e), Zn with 3 O has 11% (and gains 0.29 e)", "closest_of_those_metals": "Zn–Zn at 2.54 Å, against 3.11 in the perfect film"}}, "end_over_the_start_eV": {"r²SCAN": 0.48, "HSE06": 0.38, "DD-PBE0": 0.39, "HISS": 0.44}, "barrier_eV": {"r²SCAN": 1.56, "HSE06": 1.63, "DD-PBE0": 1.64, "HISS": 1.87}, "barrier's_range_across_methods": {"eV": 0.31, "percent_of_their_mean": 18}, "zero-point_change_eV": -0.05, "rates": {"100 °C": {"prefactor_THz": 110.0, "log10_of_the_rate_per_second": {"r²SCAN": -7.1, "HSE06": -8.0, "DD-PBE0": -8.2, "HISS": -11.2}, "range_in_decades": 4.2, "H's_rate_over_D's": 4.3}, "250 °C": {"prefactor_THz": 34.0, "log10_of_the_rate_per_second": {"r²SCAN": -1.5, "HSE06": -2.2, "DD-PBE0": -2.3, "HISS": -4.5}, "range_in_decades": 3.0, "H's_rate_over_D's": 2.2}, "400 °C": {"prefactor_THz": 23.0, "log10_of_the_rate_per_second": {"r²SCAN": 1.7, "HSE06": 1.2, "DD-PBE0": 1.1, "HISS": -0.6}, "range_in_decades": 2.3, "H's_rate_over_D's": 1.8}}}, {"hop": "H moves among the metals", "saddles_on_the_way": 2, "H_moves_Å": [2.98], "film's_change": {"furthest_move": "O by 2.61 Å", "move_over_0.5_Å": "1 O and 1 Zn", "bonds_broken": "3 Zn–O", "bonds_made": "2 In–O and 3 Zn–O"}, "saddle": {"its_unstable_mode_moves_most": "H", "hydrogen": [{"nearest_O_Å": 2.397, "its_metals": "Zn at 1.73 Å (4 O)", "Bader_charge_e": -0.46}], "atoms_within_3.5_Å_of_the_moving_H_xyz": "H 0.00 0.00 0.00; Zn 1.25 -1.18 -0.21; O 0.79 -0.75 -2.13; Zn -0.04 -0.38 2.46; In 0.63 1.43 -1.95; O 0.34 -1.92 1.57; In -1.28 -1.18 -1.89; O -0.22 1.50 2.18; O 2.30 1.45 -0.72; O -0.06 2.81 -0.34; O -2.75 0.68 0.12; In 1.54 2.16 1.07; O -1.36 0.91 -2.67; In -1.78 2.42 0.93; O -1.10 -3.06 -0.87", "imaginary_wavenumber_cm⁻¹": 194}, "end": {"hydrogen_is": "H on metal", "hydrogen": [{"nearest_O_Å": 2.613, "its_metals": "Zn at 1.73 Å (3 O), Zn at 1.76 Å (4 O), Zn at 1.84 Å (3 O)", "Bader_charge_e": -0.45}]}, "end_over_the_start_eV": {"r²SCAN": -0.23, "HSE06": -0.32, "DD-PBE0": -0.32, "HISS": -0.54}, "barrier_eV": {"r²SCAN": 2.02, "HSE06": 1.96, "DD-PBE0": 1.96, "HISS": 1.88}, "barrier's_range_across_methods": {"eV": 0.13, "percent_of_their_mean": 7}, "zero-point_change_eV": 0.04, "rates": {"100 °C": {"prefactor_THz": 0.052, "log10_of_the_rate_per_second": {"r²SCAN": -16.5, "HSE06": -15.7, "DD-PBE0": -15.8, "HISS": -14.7}, "range_in_decades": 1.8, "H's_rate_over_D's": 1.4}, "250 °C": {"prefactor_THz": 0.06, "log10_of_the_rate_per_second": {"r²SCAN": -8.6, "HSE06": -8.1, "DD-PBE0": -8.1, "HISS": -7.4}, "range_in_decades": 1.3, "H's_rate_over_D's": 1.3}, "400 °C": {"prefactor_THz": 0.064, "log10_of_the_rate_per_second": {"r²SCAN": -4.3, "HSE06": -3.8, "DD-PBE0": -3.9, "HISS": -3.3}, "range_in_decades": 1.0, "H's_rate_over_D's": 1.2}}}], "notes": ["At the start, relaxing in HSE06 led to another structure, with a move of 0.8 Å, so that has no value."]}], "note_on_the_runs": "A run of rough relaxations has up to four, with the time of all and the steps of the longest.", "run_times": ["rough r²SCAN relaxations of a search, in our DFT code, 17 runs (145 atoms): 316 to 1,022 s each on 4 vCPUs (AMD EPYC, Intel Xeon).", "rough r²SCAN bands, with their saddles and descents, in our DFT code, 26 runs (145 atoms): 163 to 2,780 s each on 4 vCPUs (AMD EPYC, Intel Xeon).", "r²SCAN saddle search and single point, in our DFT code, 3 runs (145 atoms): 308 to 538 s each on 8 vCPUs (AMD EPYC, Intel Xeon).", "single points in HSE06, DD-PBE0, HISS, with the search for lower states, in our DFT code, 6 runs (145 atoms): 35 to 57 s each on one H100.", "HSE06 saddle search and single point, in our DFT code, 3 runs (145 atoms): 34 to 47 s each on one H100.", "r²SCAN relaxation and single point, in our DFT code, 3 runs (145 atoms): 186 to 298 s each on 8 vCPUs (AMD EPYC, Intel Xeon).", "HSE06 relaxation and single point, in our DFT code, 3 runs (145 atoms): 21 to 22 s each on one H100.", "the whole cell's rough r²SCAN force constants, by finite differences, in our DFT code, 4 runs (145 atoms): 137 to 166 s each on one H100."]}